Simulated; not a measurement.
{"formula": "Ba20Ga5Ir7O44", "space_group": "Pm", "property": "a calculation that gave no result", "of": {"calculation": "a Mössbauer calculation", "settings": {"element": "Ir"}}, "method": {"name": "a Mössbauer calculation, for the crystal as relaxed in r²SCAN", "program": "dft"}, "notes": ["The remaining notes are on the crystal's structure and ground state.", "The ground state's band edges weren't searched for again with spin–orbit coupling, so its gap with that may be too wide. The ground state's two gaps alone don't show whether spin–orbit coupling has inverted the bands.", "The magnetic orders were compared without spin–orbit coupling, which is strong on Ir, and can change which is lowest.", "r²SCAN can choose the wrong magnetic order, or give one to a crystal that really has none."], "caution": "The crystal's structure or ground state is in some doubt; see the notes after the results.", "structure": {"cell": {"a": 11.176, "b": 5.791, "c": 18.864, "beta": 90.23}, "sites": [["Ba", "1a", 0, 0, 0], ["Ba", "1a", 0.0658, 0, 0.7327], ["Ba", "1a", 0.1462, 0, 0.1969], ["Ba", "1a", 0.2253, 0, 0.5317], ["Ba", "1a", 0.3546, 0, 0.0321], ["Ba", "1a", 0.4335, 0, 0.6958], ["Ba", "1a", 0.5103, 0, 0.2467], ["Ba", "1a", 0.585, 0, 0.5011], ["Ba", "1a", 0.671, 0, 0.9223], ["Ba", "1a", 0.9073, 0, 0.4177], ["Ba", "1b", 0.0091, 0.5, 0.599], ["Ba", "1b", 0.0824, 0.5, 0.3414], ["Ba", "1b", 0.174, 0.5, 0.9221], ["Ba", "1b", 0.4088, 0.5, 0.4214], ["Ba", "1b", 0.4944, 0.5, 0.8427], ["Ba", "1b", 0.5707, 0.5, 0.096], ["Ba", "1b", 0.6497, 0.5, 0.6424], ["Ba", "1b", 0.7262, 0.5, 0.3088], ["Ba", "1b", 0.8575, 0.5, 0.8065], ["Ba", "1b", 0.9355, 0.5, 0.1442], ["Ga", "1a", 0.2761, 0, 0.3595], ["Ga", "1a", 0.3031, 0, 0.8587], ["Ga", "1a", 0.8439, 0, 0.5989], ["Ga", "1b", 0.7751, 0.5, 0.4818], ["Ga", "1b", 0.8066, 0.5, 0.9804], ["Ir", "1a", 0.7475, 0, 0.7362], ["Ir", "1a", 0.7485, 0, 0.1083], ["Ir", "1a", 0.827, 0, 0.2328], ["Ir", "1b", 0.2486, 0.5, 0.7306], ["Ir", "1b", 0.2546, 0.5, 0.1074], ["Ir", "1b", 0.3304, 0.5, 0.6071], ["Ir", "1b", 0.3334, 0.5, 0.2317], ["O", "1a", 0.006, 0, 0.5792], ["O", "1a", 0.129, 0, 0.3994], ["O", "1a", 0.1826, 0, 0.9216], ["O", "1a", 0.4052, 0, 0.4168], ["O", "1a", 0.4518, 0, 0.8982], ["O", "1a", 0.5882, 0, 0.0676], ["O", "1a", 0.6584, 0, 0.6466], ["O", "1a", 0.7277, 0, 0.3195], ["O", "1a", 0.8523, 0, 0.818], ["O", "1a", 0.9254, 0, 0.1407], ["O", "1b", 0.0823, 0.5, 0.7619], ["O", "1b", 0.1562, 0.5, 0.1995], ["O", "1b", 0.2302, 0.5, 0.5206], ["O", "1b", 0.3541, 0.5, 0.0204], ["O", "1b", 0.4273, 0.5, 0.701], ["O", "1b", 0.4944, 0.5, 0.2708], ["O", "1b", 0.6288, 0.5, 0.4392], ["O", "1b", 0.6784, 0.5, 0.9221], ["O", "1b", 0.9007, 0.5, 0.4213], ["O", "1b", 0.9525, 0.5, 0.9391], ["O", "2c", 0.1507, 0.2667, 0.07], ["O", "2c", 0.2158, 0.2684, 0.6532], ["O", "2c", 0.2836, 0.2601, 0.303], ["O", "2c", 0.2921, 0.2629, 0.8041], ["O", "2c", 0.3708, 0.2688, 0.1544], ["O", "2c", 0.4336, 0.2666, 0.5701], ["O", "2c", 0.6489, 0.2361, 0.773], ["O", "2c", 0.7109, 0.2307, 0.1856], ["O", "2c", 0.7856, 0.2437, 0.5393], ["O", "2c", 0.7984, 0.2397, 0.0366], ["O", "2c", 0.8529, 0.2251, 0.6865], ["O", "2c", 0.9306, 0.2334, 0.2705]], "relaxed_in": "r²SCAN", "starting_structure": "a guess, made by putting other elements into another crystal's structure, and relaxing or resizing it with learned potentials"}, "ground_state": {"method": "r²SCAN", "program": "dft", "energy_above_hull_meV_per_atom": 0, "magnetic_order": "antiferromagnetic"}, "notes_on_the_results": {"notes": ["It was stopped before it finished.", "The remaining notes are on the crystal's structure and ground state.", "Without a U, the gap in r²SCAN of a compound with moments on an open d shell can be several times too narrow."]}, "run_times": {"this_calculation": ["r²SCAN single point with electric field gradients, out of memory (152 atoms, 36 k-points, spin-polarised, 800 eV cutoff): 83 s on 32 vCPUs (Intel Xeon)."]}}